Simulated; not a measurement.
{"material": "amorphous Ge₁₉Si₉Ga₆Se₄₆.₉Te₁₉.₁", "family": "chalcogenide glasses", "design": {"Ge": 19, "As": 0, "Sb": 0, "Si": 9, "Ga": 6, "chalcogens": {"Se": 71, "Te": 29}}, "nominal_atomic_percent": {"Ge": 19, "Si": 9, "Ga": 6, "Se": 46.86, "Te": 19.14}, "method": "One small cell of this glass, which a learned potential quenched from the melt. r²SCAN-D3 in the DFT code relaxed the atoms without spin, in a cell whose volume the potential had set, and HSE06 was run on the result. A gap lies between a cell's highest filled and lowest empty levels at Γ. The gap without tail states leaves about four orbitals per hundred atoms out of each band. The formation energy is from the elements' crystals, with no correction. The quench is many orders of magnitude faster than any real melt's, and the glass has no hydrogen or pores, so a deposited film may be denser or lighter. This composition may crystallise or unmix when it is really melted. In tests r²SCAN-D3 lowered the potential's resting cells by 20 to 75 meV/atom, so the potential's structures are approximate.", "check_against_measurements": "None of these values has been checked against measurements.", "atoms_in_the_cell": {"Ga": 6, "Ge": 15, "Se": 37, "Si": 7, "Te": 15}, "shows_crystalline_order": false, "formation_energy_ev_per_atom": -0.237, "r2scan_gap_ev": 1.032, "r2scan_gap_without_tail_states_ev": 1.593, "hse06_gap_ev": 1.444, "hse06_gap_without_tail_states_ev": 2.076, "relaxation": {"converged": true, "steps": 37, "energy_change_ev": -2.187, "largest_force_left_ev_per_angstrom": 0.048}, "structure_from_the_learned_potential": {"cubic_cell_side_angstrom": 13.606, "positions_angstrom": {"Ga": [[2.531, 10.174, 4.911], [11.689, 6.715, 0.51], [11.031, 3.512, 12.42], [1.518, 12.534, 10.943], [4.969, 10.251, 1.949], [12.814, 9.783, 12.194]], "Ge": [[8.532, 13.337, 5.257], [1.36, 13.13, 6.662], [0.45, 1.206, 8.281], [9.883, 11.156, 0.83], [5.778, 12.569, 12.491], [5.011, 7.755, 4.832], [2.961, 10.486, 12.687], [5.732, 3.925, 13.55], [4.568, 0.828, 11.399], [10.068, 6.854, 5.76], [6.383, 0.429, 8.326], [7.483, 4.649, 3.567], [8.921, 6.98, 12.72], [5.179, 7.394, 0.231], [7.974, 1.574, 11.595]], "Se": [[6.146, 2.305, 10.161], [9.51, 7.249, 1.376], [13.153, 13.516, 10.094], [3.347, 13.378, 9.646], [12.905, 12.384, 5.69], [4.752, 1.59, 6.886], [12.296, 5.184, 8.874], [5.382, 7.874, 7.301], [2.299, 7.666, 4.8], [9.987, 2.25, 10.657], [2.011, 2.956, 8.812], [12.526, 4.909, 1.853], [7.971, 12.8, 11.561], [13.128, 0.482, 2.219], [2.508, 11.102, 7.123], [1.223, 10.894, 3.022], [6.533, 4.748, 5.893], [4.93, 10.321, 4.404], [3.028, 9.034, 0.999], [6.773, 8.855, 1.301], [10.424, 1.067, 4.471], [13.265, 8.46, 0.486], [10.944, 5.948, 11.83], [7.505, 2.344, 0.216], [11.018, 11.104, 3.048], [0.605, 4.8, 5.62], [12.047, 2.012, 7.268], [2.377, 6.449, 8.541], [0.956, 5.183, 11.66], [1.381, 10.002, 10.887], [5.107, 10.42, 11.679], [10.493, 4.53, 5.461], [2.218, 12.661, 13.232], [8.339, 1.611, 7.133], [2.309, 0.46, 4.666], [9.183, 7.179, 7.964], [9.466, 0.001, 1.141]], "Si": [[6.563, 2.501, 5.942], [7.549, 8.409, 6.932], [12.352, 4.219, 6.804], [0.56, 12.873, 3.858], [1.208, 6.781, 6.624], [11.02, 13.345, 2.755], [0.917, 4.869, 9.396]], "Te": [[8.724, 9.337, 11.584], [5.11, 5.29, 2.139], [6.717, 5.742, 11.858], [3.547, 2.601, 12.984], [6.782, 1.984, 3.507], [8.163, 8.133, 4.472], [11.903, 12.097, 12.889], [7.546, 10.733, 7.922], [11.112, 9.26, 10.275], [12.049, 8.249, 4.85], [13.099, 8.502, 7.319], [5.613, 12.7, 1.453], [9.906, 11.539, 6.856], [13.602, 2.905, 12.234], [10.592, 3.345, 1.388]]}}, "structure_relaxed_by_dft": {"cubic_cell_side_angstrom": 13.606, "positions_angstrom": {"Ga": [[2.833, 10.283, 5.072], [11.891, 6.619, 0.662], [11.082, 3.523, 12.592], [1.462, 12.632, 10.997], [5.269, 10.177, 1.94], [13.047, 9.732, 12.59]], "Ge": [[8.822, 0.016, 5.756], [1.477, 13.258, 6.69], [0.531, 1.276, 8.351], [8.822, 11.465, 0.839], [5.797, 12.632, 12.513], [5.059, 7.292, 4.93], [3.014, 10.643, 12.774], [5.811, 4.027, 13.333], [4.473, 0.92, 11.556], [10.366, 6.932, 5.616], [6.198, 0.492, 8.299], [7.639, 5.043, 3.022], [9.114, 6.845, 12.653], [5.029, 7.588, 13.357], [7.948, 1.643, 11.715]], "Se": [[6.091, 2.265, 10.273], [9.694, 7.381, 1.261], [13.095, 13.507, 10.021], [3.311, 13.545, 9.756], [12.962, 12.317, 5.963], [4.611, 2.079, 7.196], [12.272, 5.234, 8.827], [5.656, 7.406, 7.361], [2.523, 7.762, 5.006], [9.879, 2.491, 10.778], [1.957, 3.102, 8.875], [12.637, 4.814, 1.985], [7.947, 12.862, 11.498], [12.886, 13.454, 2.176], [2.962, 11.445, 7.16], [1.374, 10.828, 3.278], [5.946, 3.945, 4.518], [5.194, 9.912, 4.371], [3.206, 9.206, 1.034], [6.833, 8.801, 0.85], [10.228, 1.227, 4.305], [0.03, 8.203, 0.595], [11.221, 5.954, 11.955], [7.411, 2.354, 0.348], [9.795, 11.233, 3.172], [0.693, 4.953, 5.644], [12.317, 1.965, 6.955], [2.295, 6.605, 8.755], [0.848, 5.26, 11.765], [1.407, 10.057, 11.059], [5.023, 10.617, 11.504], [10.549, 4.554, 5.558], [2.173, 12.775, 13.328], [8.201, 1.944, 7.194], [2.016, 0.697, 4.616], [9.597, 7.47, 7.822], [9.798, 0.189, 0.719]], "Si": [[6.341, 2.129, 5.774], [7.681, 8.242, 6.837], [12.466, 4.225, 6.796], [0.447, 12.753, 4.007], [1.264, 6.88, 6.731], [10.675, 13.241, 2.726], [0.832, 4.974, 9.504]], "Te": [[8.622, 8.912, 11.149], [5.136, 5.562, 1.722], [6.978, 5.696, 11.614], [3.505, 2.857, 12.967], [6.405, 13.324, 4.883], [8.204, 7.754, 4.334], [11.361, 11.676, 12.552], [7.264, 10.6, 7.624], [11.184, 9.697, 10.473], [12.236, 8.467, 4.68], [13.252, 8.718, 7.188], [5.923, 12.682, 1.497], [9.711, 11.785, 7.37], [13.582, 2.873, 12.053], [10.52, 3.489, 1.519]]}}, "run_times": ["a learned potential's quench at 0.5 K/ps in LAMMPS, 4 melts to a run, 4 runs (399 to 401 atoms): 4,964 to 5,329 s each on 4 vCPUs (Intel Xeon).", "a learned potential's quench of 6 small cells in LAMMPS (78 atoms): 187 s on 4 vCPUs (Intel Xeon).", "r²SCAN-D3 relaxation, 6 runs (77 to 80 atoms): 87 to 570 s each on 16 vCPUs (AMD EPYC, Intel Xeon).", "r²SCAN-D3 single point, 6 runs (77 to 80 atoms): 9 to 16 s each on 16 vCPUs (AMD EPYC, Intel Xeon).", "HSE06 single point, 6 runs (77 to 80 atoms): 29 to 43 s each on 16 vCPUs (AMD EPYC)."]}